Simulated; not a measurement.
{"property": "energy of slip along a plane", "host": "V", "host_structure": "bcc", "slip": "slip by 1/2[1 -1 1] on (1 1 0)", "condition": "−2% of biaxial strain", "series": ["The slip by 1/2[1 -1 1] on (1 1 0) in bcc V, by biaxial strain"], "definition": "It's the generalised stacking-fault energy: the excess over the perfect crystal, for each unit of area, as the crystal above a plane slips on that below. Its highest value is the unstable fault energy, and isn't a dislocation's Peierls barrier. On the straight path the atoms and the cell relax only along the normal. Its second half mirrors its first. No atom relaxes along the vector, and the plane keeps its smallest cell, so a lower route may exist. The strain lies in the fault's plane, and the crystal is free along the normal.", "method": "r²SCAN, with plane waves and PAW, in a leaning periodic cell of 10 atoms with no vacuum, and one slip plane in its 22 Å. The learned potential PET-MAD mapped 99 shifts, up to 0.9 Å to either side of the straight path, in the unstrained neutral crystal. It found no route over 4% lower, and r²SCAN's top fell by under 2% when it was shaken and freed sideways. The plane waves faded out smoothly about a cutoff of 390 eV, with Gaussian smearing of 0.2 eV, and energies are taken to zero width. It was relaxed on 18×18×2 (generalised) k-points, and its energy is on 34×34×4 (generalised). The DFT code's search for lower electronic states ran on each final structure, and included magnetic ones. PBEsol, RPBE and LDA repeated the highest points as single points on r²SCAN's structures, at 360, 360 and 360 eV. The structures were scaled by 0.992 for PBEsol, 1.013 for RPBE and 0.981 for LDA, which brings the pure host to that functional's own volume. There is no spin–orbit coupling, and no vibration or temperature. Neighbours are listed out to 3.15 Å, or to 1.22 times the nearest one's distance if that is more.", "known_errors": "The energy of slip hasn't been checked against measurements. Cells half as long again moved six curves' tops by 0.3% on average. A search on a wider grid, with about four times the points, found no lower unbroken path for any of 20 curves drawn at random. The effect of strain or of carriers hasn't been checked against measurements.", "geometry_r2SCAN": {"vector_in_the_printed_cells_ang": [0.844, -2.387, 0.0], "its_length_ang": 2.532, "gap_between_the_atomic_planes_ang": 2.172}, "straight_path": {"highest_energy_mJ_per_m2": {"r2SCAN": 682, "PBEsol": 726, "RPBE": 651, "LDA": 735}, "agreement": "The methods agree on the sign. They span 84, or 12% of their mean size.", "its_share_of_the_vector": 0.5, "steepest_slope_r2SCAN_GPa": 8.37, "curve_r2SCAN": {"share_of_the_vector": [0.1, 0.2, 0.3, 0.4, 0.5], "energy_mJ_per_m2": [97.5, 289, 489, 633, 682], "restoring_stress_GPa": [6.85, 8.37, 7.14, 3.87, 0.0], "expansion_along_the_normal_ang": [0.01, 0.04, 0.07, 0.1, 0.11], "shortest_distance_across_the_plane_ang": ["V–V 2.57", "V–V 2.56", "V–V 2.56", "V–V 2.59", "V–V 2.62"]}, "at_the_highest_point_r2SCAN": {"on_the_coarser_mesh_mJ_per_m2": 678, "nearest_inequivalent_atoms": [{"element": "V", "height_ang": -5.48, "neighbours_ang": "4 V at 2.532, 2 V at 2.603, 2 V at 2.621, 2 V at 2.923, 2 V at 2.985, 2 V at 3.001", "bader_charge_e": 0.01}, {"element": "V", "height_ang": -3.33, "neighbours_ang": "4 V at 2.532, 2 V at 2.603, 2 V at 2.625, 2 V at 2.923, 2 V at 2.985, 2 V at 3.005", "bader_charge_e": 0.03}, {"element": "V", "height_ang": -1.15, "neighbours_ang": "4 V at 2.532, 2 V at 2.619, 2 V at 2.625, 2 V at 2.923, 2 V at 3.005", "bader_charge_e": -0.04}], "cell_ang": [[2.532, 0.0, 0.0], [-0.844, 2.387, 0.0], [0.422, -1.193, 21.832]], "atoms_ang": ["V 0.844 1.193 1.032", "V 0.000 0.000 3.206", "V 0.844 1.193 5.381", "V 0.000 0.000 7.535", "V 0.844 1.193 9.715", "V -0.422 1.193 12.008", "V 1.266 0.000 14.189", "V -0.422 1.193 16.342", "V 1.266 0.000 18.518", "V -0.422 1.193 20.692"]}}, "perfect_crystal_r2SCAN": {"space_group": "Im-3m (229)", "unstrained_cell_to_which_the_indices_refer": {"a_ang": 2.983, "b_ang": 2.983, "c_ang": 2.983, "alpha": 90.0, "beta": 90.0, "gamma": 90.0}, "bulk_modulus_at_fixed_shape_and_sites_GPa": 193, "stress_xx_yy_zz_GPa_tension_positive": [-2.9, -3.7, 0.0], "atoms": [{"element": "V", "neighbours_ang": "4 V at 2.532, 4 V at 2.618, 2 V at 2.923, 4 V at 2.999", "bader_charge_e": 0.0}]}, "run_times": ["r²SCAN relaxation of the perfect crystal, in the DFT code (1 atoms): 14 s on 8 vCPUs (AMD EPYC).", "a search of paths of slip on the learned potential PET-MAD (6 atoms): 30 s on 16 vCPUs (AMD EPYC).", "r²SCAN single points of the perfect crystal, in the DFT code (10 atoms): 1,016 s on 8 vCPUs (Intel Xeon).", "r²SCAN relaxations and single points along a slip, in the DFT code, 2 runs (10 atoms): 1,567 to 3,839 s each on 16 vCPUs (Intel Xeon 6975P-C).", "PBEsol search for the perfect crystal's volume, in the DFT code (1 atoms): 6 s on 8 vCPUs (AMD EPYC).", "PBEsol single points on r²SCAN's structures, in the DFT code (10 atoms): 192 s on 16 vCPUs (Intel Xeon).", "RPBE search for the perfect crystal's volume, in the DFT code (1 atoms): 12 s on 8 vCPUs (Intel Xeon).", "RPBE single points on r²SCAN's structures, in the DFT code (10 atoms): 156 s on 16 vCPUs (Intel Xeon).", "LDA search for the perfect crystal's volume, in the DFT code (1 atoms): 6 s on 8 vCPUs (AMD EPYC).", "LDA single points on r²SCAN's structures, in the DFT code (10 atoms): 130 s on 16 vCPUs (Intel Xeon 6975P-C)."]}